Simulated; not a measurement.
{"series": "Pairs of Al on a site of Si with a defect on a site of N in β-Si3N4, at the charge -1", "what_changes": "the partner", "about": "These values are gathered from the members' own records, and the series may have further members that aren't given here. A pair of members is compared in the methods that have both. The methods disagree on it if two put it in opposite orders, each by more than any stated margin, and it's otherwise too close to tell if one is within that margin. Signs are counted likewise. A percentage is null where the mean size is within the margin. Agreement between methods doesn't show that they're right.", "quantities": [{"quantity": "the relaxation volume with the Fermi level tied to the valence band's edge, in Å³", "methods_and_checks": ["Plane-wave PAW DFT, from supercells' stresses, with each method on its own lattice. Against measurements, and as a share of their mean size, HSE06 missed the volumes of 12 dopants in Si, Ge, GaAs and diamond by 20% on average, the pressure shifts of 16 levels in Si, Ge, GaAs and InP by 19%, and the traceless dipoles of 6 defects in Si and diamond by 26%, with every clear sign right. Most of those levels' shifts are largely the band's own. No other host was checked, and so no oxide or nitride."], "members": [{"member": "C on a site of N", "note": "In the search this pair lay above its separated parts at every Fermi level, so it isn't bound, and would last only while they can't move.", "HSE06": 8.4, "DD-r²SCAN": 8.4, "r²SCAN": 8.5}, {"member": "a vacancy of N", "HSE06": 1.8, "DD-r²SCAN": 1.9, "r²SCAN": 2.0}], "agreement": {"margin": 0.7, "all methods": {"on_each_member's_sign": {"agree": 2, "disagree": 0}, "on_each_pair's_order": {"agree": 1, "disagree": 0}}, "DD-r²SCAN against HSE06": {"on_each_member's_sign": {"agree": 2, "disagree": 0}, "on_each_pair's_order": {"agree": 1, "disagree": 0}, "mean_difference": 0.05, "mean_absolute_difference_as_percent_of_the_mean_size": 1.0, "mean_absolute_difference_in_changes_between_members_as_percent_of_their_mean_size": 1.5}, "r²SCAN against HSE06": {"on_each_member's_sign": {"agree": 2, "disagree": 0}, "on_each_pair's_order": {"agree": 1, "disagree": 0}, "mean_difference": 0.15, "mean_absolute_difference_as_percent_of_the_mean_size": 2.9, "mean_absolute_difference_in_changes_between_members_as_percent_of_their_mean_size": 1.5}}}]}